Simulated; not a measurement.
{"formula": "CsBaHg4", "space_group": "P6/mmm", "property": "orbital make-up of the electronic states", "method": {"name": "r²SCAN, with Löwdin's projections of the states", "program": "our DFT code", "known_error": "In our tests on 61 crystals, our DFT code and VASP agreed within 0.05 eV on a centre and 1 point on a share nine times in ten, but another choice of orbitals often changes a share by 10 to 60% of itself, and typically moves a centre by 0.1 eV, or by 0.3 for an early metal's d and 0.7 for a metal's p."}, "notes": ["Our DFT code projects the states on free atoms' orbitals, made orthogonal by Löwdin's method, and our own script averages over energy, so counts and shares are approximate.", "A shell's centre is the mean energy of the middle 80% of its filled states, over all its element's atoms, and its marks are the means around their 10% and 90% points. Its count includes its share of the bonds, so a formally empty shell has one too.", "Energies are from the Fermi level, and states are counted down to −17 eV. A shell may have gaps between its marks, so its centre is a mean and needn't be a level. Weight in a distant band can pull a mark far out, and the centre too.", "Densities of states are of both spins, and are converged to about 5%, except beside narrow peaks and in dips. Those at the Fermi level are averaged over about 0.1 eV, so beside a steep edge they take in its tail.", "The empty d shell of Cs isn't projected on, though those of Ca, Sr and Ba are. So the other atoms' figures take in part of that weight, and can read up to about a fifth higher than they would beside one of those three.", "The empty d shell of Ba is projected on for the shares, and not for the counts.", "The d shell of Ba is wide enough to take in part of the neighbours' states, so its weight at the Fermi level can be too high.", "These states are calculated without spin–orbit coupling, which would split Ba 5p, Cs 5p and Hg 5d."], "caution": "Some of these results are doubtful; see the notes after them.", "values": {"filled_shells": {"Cs 5p": {"electrons_per_atom": 6.0, "centre_eV": -10.18, "lower_mark_eV": -10.3, "upper_mark_eV": -10.1}, "Ba 5p": {"electrons_per_atom": 6.0, "centre_eV": -14.41, "lower_mark_eV": -14.5, "upper_mark_eV": -14.4}, "Hg 5d": {"electrons_per_atom": 10.0, "centre_eV": -7.59, "lower_mark_eV": -8.1, "upper_mark_eV": -7.0}}, "states_at_the_fermi_level_per_eV_per_atom": 0.63, "mean_states_per_eV_per_atom_in_ranges_from_the_fermi_level": {"−1.5 to 0 eV": 0.37, "−0.3 to 0 eV": 0.74, "0 to 0.3 eV": 0.95, "0 to 1.5 eV": 0.57}, "shares_at_the_fermi_level_percent": {"Ba 5d": 28, "Hg 5d": 1, "the rest": 71}, "states_at_the_fermi_level_per_eV_per_atom_of_its_element": {"Ba 5d": 1.06, "Hg 5d": 0.008}}, "structure": {"cell": {"a": 5.245, "c": 9.223}, "sites": [["Cs", "1a", 0, 0, 0], ["Ba", "1b", 0, 0, 0.5], ["Hg", "4h", "1/3", "2/3", 0.2934]], "relaxed_in": "r²SCAN", "starting_structure": "a guess, made by putting other elements into another crystal's structure, and relaxing or resizing it with learned potentials"}, "ground_state": {"method": "r²SCAN", "program": "our DFT code", "energy_above_hull_meV_per_atom": 8, "magnetic_order": "none"}, "notes_on_the_results": {"notes": ["Within 1.5 eV of the Fermi level the density of states, per eV and atom and averaged over about 0.1 eV, is highest (1.19) at +0.25 eV. It stays above half of that from −0.33 to +0.47 eV. Within 1.5 eV of the Fermi level it is lowest (0.12) at the lower end of that range.", "The rest of the states lies in shells that aren't named, such as most elements' outer s, or in no orbital, as between the atoms. At the Fermi level it is so large that the named shells are a poor description. Most metals' empty p shells aren't projected on, so their neighbours' counts and shares take in part of that weight."]}, "run_times": {"this_property": ["Our DFT code, r²SCAN single point with density of states, 2 runs (6 atoms, 256 k-points, 1,575-point k-mesh for the density of states): 51 to 54 s each on 4 vCPUs (Intel Xeon).", "Of these, the runs added for the analysis of the shells (methods run: r²SCAN) used 3.4 vCPU-minutes.", "Of these, the runs added for the analysis of the Fermi level (methods run: r²SCAN) used 3.6 vCPU-minutes.", "A calculation may also rest on runs that weren't added for it."]}}